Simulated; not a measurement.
{"material": "Pmc2₁ AlInN₂(010) [wurtzite (10-10)] on P4₂/mnm PbO₂(110)", "family": "junctions of semiconductors and insulators", "design": {"substrate": "PbO2", "film": "AlInN2", "fit": 1}, "method": "Our DFT code. r²SCAN+rVV10 with PAW at 480 eV and a dipole correction, on two stoichiometric slabs that meet at one interface, in vacuum. A metal's slab is about 12 Å thick, and another's about 18 to 22 Å, or less in the densest crystals. The learned potential PET-MAD, with D3, thins the strained film, relaxes each slab's far face, and searches the placings of a few stored endings. It moves a magnetic metal, and some other magnets, only as a whole, and those thin as a usual metal does. For up to three pairs of endings, DFT then relaxes up to 6 Å on each side of the interface, with the rest of the film rigid, and the same atoms of each slab alone. The values are those of the pair with the highest work of separation less the cost of its two cuts, which is the potential's less what the bare slabs gain in DFT. Band edges are the unstrained bulk crystals' in HSE06, plus spin–orbit shifts from r²SCAN in VASP where an element is as heavy as Cu (in a magnet, only with Se, Br, Te or I). They are lined up by the atoms' potentials in each slab's middle, and followed to the interface along any field there. Where a metal's carriers enter r²SCAN's own bands, they are read just behind the relaxed atoms. The crystals were relaxed once beforehand in VASP's r²SCAN+rVV10, and PET-MAD ranked their faces.", "check_against_measurements": {"summary": "The valence offsets were compared with published measurements on 103 pairs, whatever face was measured, and the conduction offsets on 40, many of them derived from measured gaps. They were 0.91 and 0.93 eV off (root mean square). Half of the valence offsets were within 0.38 eV, but 19 missed by over 1 eV, and the worst by 3.9 eV. Sorted afterwards, those with a face that is said to be made neutral by a partly filled plane, or with a warning of a field, did no better than predicting no change, and those with a gap of over 6 eV were about 1.2 eV off. The work and the dipole are unchecked. About a fifth of the library was added after this comparison: most of its magnets, ordered alloys and semimetals, every crystal of over 24 atoms, and those with Pr, Nd or a noble gas.", "properties": {"valence offset": {"bar": "missed, with a mean error in a change of 0.92 eV, against a bar of 0.35 and 1.76 for predicting no change", "least_change_taken_as_resolved": "0.95 eV"}, "conduction offset": {"bar": "missed, with a mean error in a change of 0.70 eV, against a bar of 0.35 and 1.42 for predicting no change", "least_change_taken_as_resolved": "0.95 eV"}}}, "no_result": "PbO₂ has no gap in HSE06 with spin–orbit coupling.", "run_times": ["r²SCAN+rVV10 potentials and edges of a bulk crystal in our DFT code, 2 runs (6 to 8 atoms): 5 to 19 s each on 16 vCPUs (AMD EPYC, Intel Xeon).", "HSE06 band edges of a bulk crystal in our DFT code, 2 runs (6 to 8 atoms): 9 s each on 16 vCPUs (AMD EPYC).", "structure search with the learned potential PET-MAD and D3 (254 atoms): 484 s on 16 vCPUs (Intel Xeon)."]}